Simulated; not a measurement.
{"material": "Pm-3m HfIr₃(110) on Pmc2₁ ScAlN₂(110) [wurtzite (10-10)]", "family": "metals on semiconductors and insulators", "design": {"substrate": "ScAlN2", "film": "HfIr3", "fit": 1}, "method": "One abrupt interface between two stoichiometric slabs in vacuum, at 0 K, with the film strained to the substrate. Indices are on the axes of each space group's standard setting. Each crystal was relaxed beforehand in r²SCAN+rVV10 in VASP. The learned potential PET-MAD ranked its faces and endings, and with D3 chose the arrangement, and but for magnetic metals and some other magnets set the film's thinning and inner displacements and each slab's far face, which DFT holds as they are. r²SCAN+rVV10 in our DFT code (PAW, 480 eV, dipole correction) relaxed up to 6 Å on each side of the interface, and the same atoms of each slab alone, for up to three pairs of endings. The values are those of the pair with the highest work of separation less the cost of its two cuts, which is the potential's less what the bare slabs gain in DFT. Band edges are those of the unstrained bulk crystals in HSE06, plus any spin–orbit shift from r²SCAN in VASP, lined up by the atoms' potentials in each slab's middle, and followed to the interface along any field there.", "check_against_measurements": {"summary": "The barriers were compared with published measurements on 249 pairs, whatever face was measured and with a pair's two barriers related by its measured gap, and were 0.45 eV off for electrons and 0.53 for holes (root mean square), with the largest misses on wide gaps. Their differences between two substrates under one metal beat predicting none, though for electrons only narrowly without the gaps of over 5 eV, but those between two metals on one substrate didn't: they were 0.44 eV off against 0.38, though 70% of those measured at 0.2 eV or more had the right sign. The works were compared with those of 62 pairs, mostly from liquid drops on ceramics or glass and then raised by 28% (the median by which the solid metals' calculated surface energies exceed their liquids' measured surface tensions), and were 0.76 J/m² too high on average, most of all on nitrides, SiC and diamond, and their differences were worse than predicting none (1.04 against 0.54 J/m²). The dipole is unchecked. Where two metals' barriers were calculated to differ by 0.65 eV or more, the measured difference was typically a third of that, so a ranking of metals is the calculation's, and may not hold in real contacts. The 25 electron barriers that were calculated at 0.6 eV or less, with 1.5 eV or more for holes, were 0.5 eV too low on average. About a fifth of the library was added after this comparison: most of its magnets, ordered alloys and semimetals, every crystal of over 24 atoms, and those with Pr, Nd or a noble gas. Eleven electron barriers with those metals, seven of them Cr's, were then 0.77 eV off, or 0.43 without Cr on BN, which was 2.2 eV too low. Three more were stopped unfinished.", "properties": {"electron barrier": {"bar": "missed, with an error in a change of substrate of 0.63 eV, against a bar of 0.40 and 1.31 for predicting no change", "least_change_taken_as_resolved": "0.65 eV"}, "hole barrier": {"bar": "missed, with an error in a change of substrate of 0.80 eV, against a bar of 0.40 and 1.71 for predicting no change", "least_change_taken_as_resolved": "0.8 eV"}}, "failed": {"a barrier's change between two metals on one substrate": "an error of 0.44 eV, against a bar of 0.40 and 0.38 for predicting no change", "work of separation": "an error in a change of 1.04 J/m², against a bar of 0.45 and 0.54 for predicting no change"}}, "known_limit": "Against measurements of liquid metals on crystals with a gap, this method's works of separation did worse than predicting no change. They are those of ideal, clean faces, and can be many times the measured ones, above all on diamond, SiC and nitrides.", "warnings": ["ScAlN₂ is a small ordered cell, which stands for a crystal whose mixed atoms are usually disordered. Its gap and band edges may differ from a random one's by a few tenths of an eV.", "Nothing tests how far the two crystals would react in time, or whether this interface could be grown. Other faces, endings or oxygen contents can give very different values."], "substrate": {"formula": "ScAlN2", "space_group": "Pmc2_1", "lattice_lengths_A": [3.322, 5.916, 4.934], "face": "(110)", "cells_in_the_ending": 1, "outer_planes_before_relaxing": "ScAlN₂, ScAlN₂ at 1.0 Å, ScAlN₂ at 3.0 Å", "on_the_relaxed_bare_face": "each element's outermost atom lies at a depth of 0.0 Å for Sc, 0.1 Å for N and 0.5 Å for Al", "hse06_gap_eV": 4.21, "r2scan_rvv10_gap_without_spin_orbit_coupling_eV": 3.37, "spin_orbit_coupling_included": false, "bare_ionisation_energy_eV": 5.17, "bare_electron_affinity_eV": 0.96}, "film": {"formula": "HfIr3", "space_group": "Pm-3m", "lattice_lengths_A": [3.926, 3.926, 3.926], "face": "(110)", "cells_in_the_ending": 1, "outer_planes_before_relaxing": "Ir₂, HfIr at 1.4 Å, Ir₂ at 2.8 Å", "on_the_relaxed_bare_face": "each element's outermost atom lies at a depth of 0.0 Å for Ir and 1.2 Å for Hf", "note": "The lattice lengths are the unstrained crystal's, and the bare levels the strained film's.", "bare_work_function_eV": 4.74}, "fit": "3 cells of HfIr₃(110) on 2 of ScAlN₂(110), with [1-11] along [1-10], in 66.9 Å² and 172 atoms; the film is strained by +2.6% and −0.2% in the plane and −0.4% along its normal", "values": {"electron_barrier_eV": 2.14, "hole_barrier_eV": 2.07, "work_of_separation_J_per_m2": 3.13, "shortest_distance_across_A": 2.02, "interface_dipole_eV": 1.64}, "standard_errors": {}, "definitions": {"electron_barrier_eV": "The substrate's conduction edge less the Fermi level.", "hole_barrier_eV": "The Fermi level less the substrate's valence edge.", "work_of_separation_J_per_m2": "The energy to part the interface into two relaxed slabs, with the film still strained.", "shortest_distance_across_A": "The shortest distance between an atom of the substrate and one of the film.", "interface_dipole_eV": "How far joining raises the film's levels against the substrate's, from where a common vacuum level puts them."}, "search": ["the learned potential PET-MAD, with D3's dispersion, relaxed 32 placings of 2 pairs of endings, and has a work of separation of 3.28 J/m² for this one", "ScAlN₂ ends, before relaxing and in one cell of its face, in ScAlN₂, ScAlN₂ at 1.0 Å, ScAlN₂ at 3.0 Å", "HfIr₃ ends, before relaxing and in one cell of its face, in Ir₂, HfIr at 1.4 Å, Ir₂ at 2.8 Å", "ScAlN₂'s indices are on its ordered cell's axes, and its (110) is the (10-10) face of its parent wurtzite"], "other_endings": ["in the same DFT with HfIr₃ ending in HfIr, Ir₂ at 1.4 Å, HfIr at 2.8 Å, which ranks 0.58 J/m² behind: electron barrier 2.04 eV, hole barrier 2.17 eV, dipole +1.12 eV and work of separation 2.56 J/m², with a bare work function of 4.12 eV for HfIr₃ and Hf–N nearest across (its joined cell's furthest atom, of Al, moved 0.30 Å)"], "bonding": "shortest distance across 2.02 Å (Ir–N, the film's atom first); contacts within 1.17 times their covalent radii and 0.7 Å of both atoms' shortest: Ir–N 6.0 per nm² at 2.02–2.09 Å, Ir–Al 6.0 per nm² at 2.49–2.64 Å, Ir–Sc 6.0 per nm² at 2.83–3.27 Å, Hf–Sc 1.5 per nm² at 3.25 Å", "structure": {"cell_A": [[0.0, 6.784, 0.0], [-9.868, 0.0, 0.0], [0.0, 0.0, 46.08]], "symbols": "N Sc Al N N Al Sc N N Sc Al N N Al Sc N N Sc Al N N Al Sc N N Sc Al N N Al Sc N N Sc Al N N Al Sc N N Sc Al N N Al Sc N N Sc Al N N Al Sc N N Sc Al N N Al Sc N N Sc Al N N Al Sc N N Sc Al N N Al Sc N N Sc Al N N Al Sc N N Sc Al N N Al Sc N N Sc Al N N Al Sc N N Sc Al N N Al Sc N Hf Ir Ir Ir Hf Ir Ir Ir Hf Ir Ir Ir Hf Ir Ir Ir Hf Ir Ir Ir Hf Ir Ir Ir Hf Ir Ir Ir Hf Ir Ir Ir Hf Ir Ir Ir Hf Ir Ir Ir Hf Ir Ir Ir Hf Ir Ir Ir Hf Ir Ir Ir Hf Ir Ir Ir Hf Ir Ir Ir", "substrate_atoms": 112, "positions_from_the_learned_potential_A": [[-0.44, 4.73, 6.96], [-2.42, 4.68, 6.8], [-2.27, 1.22, 7.29], [-0.53, 1.12, 6.92], [-3.0, 6.41, 7.74], [-4.9, 6.36, 7.77], [-0.01, 2.88, 7.79], [-2.77, 2.9, 7.9], [-0.33, 6.38, 9.73], [-2.48, 6.29, 9.76], [-2.37, 2.87, 9.82], [-0.5, 2.75, 9.82], [-2.96, 1.3, 10.63], [-4.86, 1.21, 10.7], [-0.01, 4.52, 10.74], [-2.78, 4.48, 10.78], [-0.31, 1.23, 12.6], [-2.47, 1.18, 12.62], [-2.38, 4.5, 12.67], [-0.5, 4.39, 12.73], [-2.96, 2.95, 13.54], [-4.84, 2.85, 13.59], [-0.0, 6.16, 13.64], [-2.77, 6.12, 13.66], [-0.31, 2.85, 15.5], [-2.47, 2.81, 15.52], [-2.38, 6.12, 15.57], [-0.5, 6.02, 15.62], [-2.96, 4.58, 16.43], [-4.84, 4.47, 16.49], [-0.0, 1.0, 16.54], [-2.77, 0.96, 16.56], [-0.31, 4.48, 18.39], [-2.47, 4.44, 18.42], [-2.38, 0.96, 18.46], [-0.5, 0.86, 18.52], [-2.96, 6.2, 19.33], [-4.84, 6.1, 19.39], [-0.0, 2.63, 19.43], [-2.77, 2.59, 19.46], [-0.31, 6.15, 21.28], [-2.48, 6.11, 21.32], [-2.39, 2.6, 21.34], [-0.5, 2.5, 21.41], [-2.97, 1.08, 22.28], [-4.85, 0.95, 22.28], [-9.85, 4.3, 22.22], [-2.8, 4.23, 22.26], [-0.35, 0.96, 24.16], [-2.52, 1.02, 24.3], [-2.4, 4.26, 24.12], [-0.54, 4.18, 24.17], [-3.02, 2.84, 25.16], [-4.88, 2.63, 24.98], [-0.07, 5.9, 25.2], [-2.74, 5.88, 25.0], [-5.37, 4.73, 6.96], [-7.35, 4.68, 6.8], [-7.2, 1.22, 7.29], [-5.46, 1.12, 6.92], [-7.93, 6.41, 7.74], [-9.83, 6.36, 7.77], [-4.94, 2.88, 7.79], [-7.7, 2.9, 7.9], [-5.26, 6.38, 9.73], [-7.41, 6.29, 9.76], [-7.3, 2.87, 9.82], [-5.43, 2.75, 9.82], [-7.9, 1.3, 10.63], [-9.79, 1.21, 10.7], [-4.94, 4.52, 10.74], [-7.71, 4.48, 10.78], [-5.24, 1.23, 12.6], [-7.4, 1.18, 12.62], [-7.31, 4.5, 12.67], [-5.43, 4.39, 12.73], [-7.9, 2.95, 13.54], [-9.78, 2.85, 13.59], [-4.94, 6.16, 13.64], [-7.71, 6.12, 13.66], [-5.24, 2.85, 15.5], [-7.4, 2.81, 15.52], [-7.31, 6.12, 15.57], [-5.43, 6.02, 15.62], [-7.9, 4.58, 16.43], [-9.78, 4.47, 16.49], [-4.94, 1.0, 16.54], [-7.71, 0.96, 16.56], [-5.24, 4.48, 18.39], [-7.4, 4.44, 18.42], [-7.31, 0.96, 18.46], [-5.43, 0.86, 18.52], [-7.9, 6.2, 19.33], [-9.78, 6.1, 19.39], [-4.94, 2.63, 19.43], [-7.71, 2.59, 19.46], [-5.24, 6.15, 21.28], [-7.4, 6.12, 21.32], [-7.31, 2.59, 21.35], [-5.43, 2.5, 21.43], [-7.89, 1.08, 22.31], [-9.77, 0.96, 22.26], [-4.95, 4.3, 22.27], [-7.7, 4.23, 22.28], [-5.23, 0.93, 24.23], [-7.41, 0.99, 24.35], [-7.33, 4.27, 24.15], [-5.47, 4.21, 24.25], [-7.99, 2.83, 25.15], [-9.83, 2.62, 24.89], [-4.85, 5.86, 25.36], [-7.82, 5.85, 25.02], [-3.04, 1.22, 39.28], [-4.68, 5.74, 39.25], [-3.86, 3.49, 38.06], [-5.5, 1.22, 38.06], [-4.69, 5.75, 36.6], [-3.04, 1.22, 36.65], [-5.5, 1.23, 35.25], [-3.86, 3.48, 35.25], [-3.04, 1.22, 33.86], [-4.69, 5.75, 33.86], [-3.86, 3.48, 32.48], [-5.51, 1.22, 32.48], [-4.69, 5.75, 31.09], [-3.04, 1.22, 31.07], [-5.51, 1.23, 29.7], [-3.88, 3.47, 29.72], [-3.05, 1.19, 28.31], [-4.73, 5.7, 28.26], [-3.73, 3.49, 27.04], [-5.57, 1.22, 27.03], [-6.33, 3.48, 39.28], [-7.97, 1.22, 39.25], [-7.15, 5.75, 38.06], [-8.79, 3.48, 38.06], [-7.98, 1.22, 36.6], [-6.33, 3.48, 36.65], [-8.79, 3.49, 35.25], [-7.15, 5.74, 35.25], [-6.33, 3.48, 33.86], [-7.97, 1.22, 33.86], [-7.15, 5.75, 32.48], [-8.79, 3.48, 32.48], [-7.97, 1.22, 31.09], [-6.32, 3.48, 31.08], [-8.77, 3.48, 29.74], [-7.15, 5.73, 29.72], [-6.32, 3.52, 28.3], [-7.98, 1.21, 28.31], [-7.24, 5.85, 26.94], [-8.76, 3.39, 27.02], [-9.62, 5.74, 39.28], [-1.39, 3.48, 39.25], [-0.57, 1.23, 38.06], [-2.21, 5.74, 38.06], [-1.4, 3.48, 36.6], [-9.62, 5.74, 36.65], [-2.21, 5.75, 35.25], [-0.57, 1.22, 35.25], [-9.62, 5.75, 33.86], [-1.4, 3.48, 33.86], [-0.57, 1.22, 32.48], [-2.22, 5.75, 32.48], [-1.4, 3.48, 31.07], [-9.62, 5.74, 31.11], [-2.22, 5.75, 29.72], [-0.58, 1.23, 29.71], [-9.61, 5.72, 28.39], [-1.33, 3.53, 28.26], [-0.56, 1.18, 27.04], [-2.25, 5.72, 26.98]], "relaxed_positions_A": [[-0.44, 4.73, 6.96], [-2.42, 4.68, 6.8], [-2.27, 1.22, 7.29], [-0.53, 1.12, 6.92], [-3.0, 6.41, 7.74], [-4.9, 6.36, 7.77], [-0.01, 2.88, 7.79], [-2.77, 2.9, 7.9], [-0.33, 6.38, 9.73], [-2.48, 6.29, 9.76], [-2.37, 2.87, 9.82], [-0.5, 2.75, 9.82], [-2.96, 1.3, 10.63], [-4.86, 1.21, 10.7], [-0.01, 4.52, 10.74], [-2.78, 4.48, 10.78], [-0.31, 1.23, 12.6], [-2.47, 1.18, 12.62], [-2.38, 4.5, 12.67], [-0.5, 4.39, 12.73], [-2.96, 2.95, 13.54], [-4.84, 2.85, 13.59], [-0.0, 6.16, 13.64], [-2.77, 6.12, 13.66], [-0.31, 2.85, 15.5], [-2.47, 2.81, 15.52], [-2.38, 6.12, 15.57], [-0.5, 6.02, 15.62], [-2.96, 4.58, 16.43], [-4.84, 4.47, 16.49], [-0.0, 1.0, 16.54], [-2.77, 0.96, 16.56], [-0.31, 4.48, 18.39], [-2.47, 4.44, 18.42], [-2.38, 0.96, 18.46], [-0.5, 0.86, 18.52], [-2.96, 6.2, 19.33], [-4.84, 6.1, 19.39], [-0.0, 2.63, 19.43], [-2.77, 2.59, 19.46], [-0.31, 6.13, 21.27], [-2.48, 6.11, 21.33], [-2.39, 2.59, 21.35], [-0.5, 2.49, 21.4], [-2.96, 1.08, 22.29], [-4.84, 0.94, 22.28], [-9.85, 4.28, 22.24], [-2.81, 4.22, 22.26], [-0.35, 0.94, 24.13], [-2.52, 1.01, 24.33], [-2.39, 4.24, 24.12], [-0.53, 4.14, 24.18], [-3.05, 2.85, 25.16], [-4.9, 2.6, 24.98], [-0.09, 5.88, 25.18], [-2.72, 5.85, 24.98], [-5.37, 4.73, 6.96], [-7.35, 4.68, 6.8], [-7.2, 1.22, 7.29], [-5.46, 1.12, 6.92], [-7.93, 6.41, 7.74], [-9.83, 6.36, 7.77], [-4.94, 2.88, 7.79], [-7.7, 2.9, 7.9], [-5.26, 6.38, 9.73], [-7.41, 6.29, 9.76], [-7.3, 2.87, 9.82], [-5.43, 2.75, 9.82], [-7.9, 1.3, 10.63], [-9.79, 1.21, 10.7], [-4.94, 4.52, 10.74], [-7.71, 4.48, 10.78], [-5.24, 1.23, 12.6], [-7.4, 1.18, 12.62], [-7.31, 4.5, 12.67], [-5.43, 4.39, 12.73], [-7.9, 2.95, 13.54], [-9.78, 2.85, 13.59], [-4.94, 6.16, 13.64], [-7.71, 6.12, 13.66], [-5.24, 2.85, 15.5], [-7.4, 2.81, 15.52], [-7.31, 6.12, 15.57], [-5.43, 6.02, 15.62], [-7.9, 4.58, 16.43], [-9.78, 4.47, 16.49], [-4.94, 1.0, 16.54], [-7.71, 0.96, 16.56], [-5.24, 4.48, 18.39], [-7.4, 4.44, 18.42], [-7.31, 0.96, 18.46], [-5.43, 0.86, 18.52], [-7.9, 6.2, 19.33], [-9.78, 6.1, 19.39], [-4.94, 2.63, 19.43], [-7.71, 2.59, 19.46], [-5.25, 6.13, 21.28], [-7.4, 6.11, 21.32], [-7.3, 2.59, 21.36], [-5.42, 2.49, 21.42], [-7.88, 1.08, 22.3], [-9.76, 0.95, 22.26], [-4.96, 4.3, 22.29], [-7.71, 4.23, 22.29], [-5.24, 0.9, 24.21], [-7.42, 0.98, 24.35], [-7.34, 4.26, 24.18], [-5.48, 4.19, 24.26], [-7.99, 2.83, 25.18], [-9.84, 2.57, 24.93], [-4.82, 5.84, 25.39], [-7.84, 5.85, 25.03], [-3.06, 1.24, 39.28], [-4.7, 5.76, 39.25], [-3.88, 3.5, 38.06], [-5.52, 1.23, 38.06], [-4.71, 5.76, 36.6], [-3.06, 1.24, 36.65], [-5.52, 1.25, 35.25], [-3.88, 3.49, 35.25], [-3.06, 1.24, 33.86], [-4.7, 5.76, 33.86], [-3.88, 3.5, 32.48], [-5.52, 1.24, 32.48], [-4.7, 5.77, 31.1], [-3.06, 1.25, 31.09], [-5.52, 1.24, 29.7], [-3.9, 3.52, 29.72], [-3.08, 1.23, 28.36], [-4.74, 5.7, 28.28], [-3.73, 3.48, 27.02], [-5.58, 1.22, 27.05], [-6.35, 3.5, 39.28], [-7.99, 1.24, 39.25], [-7.17, 5.77, 38.06], [-8.81, 3.49, 38.06], [-7.99, 1.24, 36.6], [-6.35, 3.5, 36.65], [-8.81, 3.51, 35.25], [-7.17, 5.76, 35.25], [-6.35, 3.5, 33.86], [-7.99, 1.24, 33.86], [-7.17, 5.76, 32.48], [-8.81, 3.5, 32.48], [-7.99, 1.24, 31.1], [-6.34, 3.5, 31.09], [-8.79, 3.51, 29.73], [-7.17, 5.75, 29.72], [-6.34, 3.53, 28.32], [-7.99, 1.23, 28.36], [-7.23, 5.84, 26.95], [-8.79, 3.4, 27.03], [-9.64, 5.76, 39.28], [-1.41, 3.5, 39.25], [-0.59, 1.24, 38.06], [-2.23, 5.76, 38.06], [-1.42, 3.5, 36.6], [-9.64, 5.76, 36.65], [-2.23, 5.77, 35.25], [-0.59, 1.23, 35.25], [-9.64, 5.76, 33.86], [-1.41, 3.5, 33.86], [-0.59, 1.24, 32.48], [-2.23, 5.76, 32.48], [-1.41, 3.51, 31.08], [-9.64, 5.77, 31.11], [-2.24, 5.76, 29.72], [-0.6, 1.26, 29.71], [-9.61, 5.74, 28.4], [-1.36, 3.57, 28.31], [-0.61, 1.2, 27.08], [-2.26, 5.8, 27.0]], "largest_force_eV_per_A": 0.07}, "run_times": ["structure search with the learned potential PET-MAD and D3 (172 atoms): 346 s on 16 vCPUs (AMD EPYC).", "r²SCAN+rVV10 potentials and edges of a bulk crystal in our DFT code (8 atoms): 4 s on 16 vCPUs (AMD EPYC).", "HSE06 band edges of a bulk crystal in our DFT code (8 atoms): 5 s on 16 vCPUs (AMD EPYC).", "r²SCAN+rVV10 relaxation of a slab in our DFT code, 5 runs (60 to 172 atoms): 80 to 740 s each on 16 vCPUs (AMD EPYC, Intel Xeon).", "r²SCAN+rVV10 single point of a slab in our DFT code, 2 runs (172 atoms): 243 to 251 s each on 60 vCPUs (AMD EPYC, Intel Xeon).", "r²SCAN+rVV10 single point of a slab in our DFT code, 3 runs (60 to 112 atoms): 77 to 147 s each on 16 vCPUs (AMD EPYC)."]}